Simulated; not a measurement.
{"formula": "ThAg2P2", "space_group": "P-3m1", "property": "orbital make-up of the electronic states", "method": {"name": "r²SCAN, with Löwdin's projections of the states", "program": "our DFT code", "known_error": "In our tests on 61 crystals, our DFT code and VASP agreed within 0.05 eV on a centre and 1 point on a share nine times in ten, but another choice of orbitals often changes a share by 10 to 60% of itself, and typically moves a centre by 0.1 eV, or by 0.3 for an early metal's d and 0.7 for a metal's p."}, "notes": ["Our DFT code projects the states on free atoms' orbitals, made orthogonal by Löwdin's method, and our own script averages over energy, so counts and shares are approximate.", "A shell's centre is the mean energy of the middle 80% of its filled states, over all its element's atoms, and its marks are the means around their 10% and 90% points. Its count includes its share of the bonds, so a formally empty shell has one too.", "Energies are from the valence-band top, and states are counted down to −12 eV, or −17 for Th 6d and P 3p. A shell may have gaps between its marks, so its centre is a mean and needn't be a level. Weight in a distant band can pull a mark far out, and the centre too.", "The shares of the highest filled and the lowest empty state are means over any states that are degenerate with them. Those within 0.3 eV can differ, since a flatter band nearby can outweigh that state.", "In reality the 5f states of Th are much changed by spin–orbit coupling and by correlation, which are left out, so their figures are only a rough guide.", "The rest of the states lies in shells that aren't named, such as most elements' outer s, or in no orbital, as between the atoms. Most metals' empty p shells aren't projected on, so their neighbours' counts and shares take in part of that weight.", "The d shell of Th is wide enough to take in part of the neighbours' states, so its weight in the filled states can be too high.", "The f shell of Th is empty in the free atom, so its count is mixed in from other states, and its weight in the filled states depends much on the projection.", "r²SCAN puts the empty f levels of Th too low, so their share of the lowest empty states can be too high.", "These states are calculated without spin–orbit coupling, which would split Th 5f and Th 6d.", "The remaining notes are on the crystal's structure and ground state.", "The gap in r²SCAN is typically 20 to 30% too narrow, by our tests."], "values": {"filled_shells": {"Th 6d": {"electrons_per_atom": 2.6, "centre_eV": null, "lower_mark_eV": null, "upper_mark_eV": -1.0}, "Th 5f": {"electrons_per_atom": 0.6, "centre_eV": -1.52, "lower_mark_eV": -5.4, "upper_mark_eV": -0.4}, "Ag 4d": {"electrons_per_atom": 9.8, "centre_eV": -4.55, "lower_mark_eV": -5.4, "upper_mark_eV": -2.8}, "P 3p": {"electrons_per_atom": 4.0, "centre_eV": -2.75, "lower_mark_eV": -5.4, "upper_mark_eV": -0.7}}, "shares_within_0.3_eV_of_the_valence_band_top_percent": {"P 3p": 56, "Th 5f": 20, "Ag 4d": 16, "Th 6d": 5, "the rest": 4}, "shares_within_0.3_eV_of_the_conduction_band_bottom_percent": {"Th 6d": 44, "Th 5f": 27, "P 3p": 10, "Ag 4d": 5, "the rest": 14}, "shares_of_the_highest_filled_state_percent": {"P 3p": 55, "Th 5f": 27, "Ag 4d": 15, "the rest": 2}, "shares_of_the_lowest_empty_state_percent": {"Th 6d": 51, "Th 5f": 16, "P 3p": 11, "Ag 4d": 6, "the rest": 16}}, "structure": {"cell": {"a": 4.244, "c": 6.756}, "sites": [["Th", "1a", 0, 0, 0], ["Ag", "2d", "1/3", "2/3", 0.3703], ["P", "2d", "1/3", "2/3", 0.7664]], "relaxed_in": "r²SCAN", "starting_structure": "a guess, made by putting other elements into another crystal's structure, and relaxing or resizing it with learned potentials"}, "ground_state": {"method": "r²SCAN", "program": "our DFT code", "energy_above_hull_meV_per_atom": 2, "magnetic_order": "none"}, "notes_on_the_results": {"notes": ["Part of Th 6d lies far down, among the s bands, which pull its lower mark down to −9.4 eV, and can pull its centre too, which comes out at −3.44 eV, so neither is given as a value."]}, "run_times": {"this_property": ["Our DFT code, r²SCAN single point with density of states (5 atoms, 196 k-points, 1,800-point k-mesh for the density of states): 23 s on 4 vCPUs (Intel Xeon)."]}}